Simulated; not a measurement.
{"series": "Rh clusters on Cu(100)", "what_changes": "the number of atoms", "about": "These values are gathered from the members' own records, and the series may have further members that aren't given here. A pair of members is compared in the methods that have both. The methods disagree on it if two put it in opposite orders, each by more than any stated margin, and it's otherwise too close to tell if one is within that margin. Signs are counted likewise. A percentage is null where the mean size is within the margin. Agreement between methods doesn't show that they're right.", "quantities": [{"quantity": "binding of the last atom, against a lone adatom, in eV", "methods_and_checks": ["Slab DFT in our DFT code, on the lowest flat and heaped clusters that a search with learned potentials and DFT found. Each semilocal method relaxed those, and any hybrid's or VASP's values are single points. A positive binding is a gain. One that breaks or much stretches a bond of the slab counts as reacted, and is used only where no other was found, or where most clusters react. A cluster is heaped if an atom sits on top of others, or stands over 1.2 Å above one and clearly further from the slab, so an upright one counts. Any other is called flat, and can be tilted, puckered or even three-dimensional. Either may be a saddle. This method missed our own marks against measurements. In r²SCAN+rVV10, dimers' binding on metals had a median error of 47% (0.09 eV; always guessing the measured median gives 34%), too strong in 6 of 14, with the right sign in 10 of 11 changes over 0.1 eV. Lone atoms' binding, nearly all on metals, had a median error of 26% (0.53 eV; always guessing the measured median gives 15%), too strong in 21 of 26, with the right sign in 48 of 62 changes over 0.1 eV. Whether the flat cluster of six is the lower gave the observed wetting in 50 of 59 pairs, and wrongly said 'wets' in 9 and 'does not wet' in 0, while guessing that metals alone are wetted gets 50. No nitride, silica or passivated face was among these. The search can miss a form's lowest cluster, and the slab, its mesh or a sheet's cell can be too small. A search of twice the effort from another seed, on 25 random pairs whose surface mostly stays intact, ended over 0.1 eV lower for 8 of 129 structures and as much higher for 1 (by at most 1.2 eV, or 11% of that one's binding against free atoms). It found 6 forms that the first hadn't, and missed 3. With a denser mesh (and a metal one layer thicker) or a wider sheet, the binding per atom of 12 clusters of four against free atoms moved by at most 0.09 eV (2%). Heaped less flat moved by at most 0.11 eV (10% of its mean size), but for one case whose new search missed the lowest heap, by 2.0 eV."], "members": [{"member": "2 atoms", "r²SCAN+rVV10": 0.7, "RPBE": 0.53, "PBEsol": 0.67}, {"member": "3 atoms", "r²SCAN+rVV10": 0.88, "RPBE": 0.73, "PBEsol": 0.88}, {"member": "4 atoms", "note": "Its own record lists doubts.", "r²SCAN+rVV10": 1.19, "RPBE": 0.9, "PBEsol": 1.14}, {"member": "5 atoms", "note": "Its own record lists doubts.", "r²SCAN+rVV10": 0.7, "RPBE": 0.57, "PBEsol": 0.78}, {"member": "6 atoms", "note": "Its own record lists doubts.", "r²SCAN+rVV10": 1.45, "RPBE": 1.29, "PBEsol": 1.61}], "agreement": {"margin": 0.05, "all methods": {"on_each_member's_sign": {"agree": 5, "disagree": 0}, "on_each_pair's_order": {"agree": 9, "disagree": 0, "too_close_to_tell": 1}}, "RPBE against r²SCAN+rVV10": {"on_each_member's_sign": {"agree": 5, "disagree": 0}, "on_each_pair's_order": {"agree": 9, "disagree": 0, "too_close_to_tell": 1}, "mean_difference": -0.18, "mean_absolute_difference_as_percent_of_the_mean_size": 18.3, "mean_absolute_difference_in_changes_between_members_as_percent_of_their_mean_size": 17.1}, "PBEsol against r²SCAN+rVV10": {"on_each_member's_sign": {"agree": 5, "disagree": 0}, "on_each_pair's_order": {"agree": 9, "disagree": 0, "too_close_to_tell": 1}, "mean_difference": 0.032, "mean_absolute_difference_as_percent_of_the_mean_size": 6.5, "mean_absolute_difference_in_changes_between_members_as_percent_of_their_mean_size": 26.6}}}, {"quantity": "energy per atom over the bulk metal, in eV", "methods_and_checks": ["Slab DFT in our DFT code, on the lowest flat and heaped clusters that a search with learned potentials and DFT found. Each semilocal method relaxed those, and any hybrid's or VASP's values are single points. A positive binding is a gain. One that breaks or much stretches a bond of the slab counts as reacted, and is used only where no other was found, or where most clusters react. A cluster is heaped if an atom sits on top of others, or stands over 1.2 Å above one and clearly further from the slab, so an upright one counts. Any other is called flat, and can be tilted, puckered or even three-dimensional. Either may be a saddle. This method missed our own marks against measurements. In r²SCAN+rVV10, dimers' binding on metals had a median error of 47% (0.09 eV; always guessing the measured median gives 34%), too strong in 6 of 14, with the right sign in 10 of 11 changes over 0.1 eV. Lone atoms' binding, nearly all on metals, had a median error of 26% (0.53 eV; always guessing the measured median gives 15%), too strong in 21 of 26, with the right sign in 48 of 62 changes over 0.1 eV. Whether the flat cluster of six is the lower gave the observed wetting in 50 of 59 pairs, and wrongly said 'wets' in 9 and 'does not wet' in 0, while guessing that metals alone are wetted gets 50. No nitride, silica or passivated face was among these. The search can miss a form's lowest cluster, and the slab, its mesh or a sheet's cell can be too small. A search of twice the effort from another seed, on 25 random pairs whose surface mostly stays intact, ended over 0.1 eV lower for 8 of 129 structures and as much higher for 1 (by at most 1.2 eV, or 11% of that one's binding against free atoms). It found 6 forms that the first hadn't, and missed 3. With a denser mesh (and a metal one layer thicker) or a wider sheet, the binding per atom of 12 clusters of four against free atoms moved by at most 0.09 eV (2%). Heaped less flat moved by at most 0.11 eV (10% of its mean size), but for one case whose new search missed the lowest heap, by 2.0 eV."], "members": [{"member": "2 atoms", "r²SCAN+rVV10": 1.34, "RPBE": 1.18, "PBEsol": 1.48}, {"member": "3 atoms", "r²SCAN+rVV10": 1.17, "RPBE": 1.02, "PBEsol": 1.29}, {"member": "4 atoms", "note": "Its own record lists doubts.", "r²SCAN+rVV10": 1.0, "RPBE": 0.9, "PBEsol": 1.14}, {"member": "5 atoms", "note": "Its own record lists doubts.", "r²SCAN+rVV10": 1.0, "RPBE": 0.89, "PBEsol": 1.12}, {"member": "6 atoms", "note": "Its own record lists doubts.", "r²SCAN+rVV10": 0.87, "RPBE": 0.77, "PBEsol": 0.96}], "agreement": {"margin": 0.04, "all methods": {"on_each_member's_sign": {"agree": 5, "disagree": 0}, "on_each_pair's_order": {"agree": 9, "disagree": 0, "too_close_to_tell": 1}}, "RPBE against r²SCAN+rVV10": {"on_each_member's_sign": {"agree": 5, "disagree": 0}, "on_each_pair's_order": {"agree": 9, "disagree": 0, "too_close_to_tell": 1}, "mean_difference": -0.124, "mean_absolute_difference_as_percent_of_the_mean_size": 11.5, "mean_absolute_difference_in_changes_between_members_as_percent_of_their_mean_size": 15.3}, "PBEsol against r²SCAN+rVV10": {"on_each_member's_sign": {"agree": 5, "disagree": 0}, "on_each_pair's_order": {"agree": 9, "disagree": 0, "too_close_to_tell": 1}, "mean_difference": 0.122, "mean_absolute_difference_as_percent_of_the_mean_size": 11.3, "mean_absolute_difference_in_changes_between_members_as_percent_of_their_mean_size": 10.8}}}, {"quantity": "heaped less flat, for the whole cluster (positive if flat is lower), in eV", "methods_and_checks": ["Slab DFT in our DFT code, on the lowest flat and heaped clusters that a search with learned potentials and DFT found. Each semilocal method relaxed those, and any hybrid's or VASP's values are single points. A positive binding is a gain. One that breaks or much stretches a bond of the slab counts as reacted, and is used only where no other was found, or where most clusters react. A cluster is heaped if an atom sits on top of others, or stands over 1.2 Å above one and clearly further from the slab, so an upright one counts. Any other is called flat, and can be tilted, puckered or even three-dimensional. Either may be a saddle. This method missed our own marks against measurements. In r²SCAN+rVV10, dimers' binding on metals had a median error of 47% (0.09 eV; always guessing the measured median gives 34%), too strong in 6 of 14, with the right sign in 10 of 11 changes over 0.1 eV. Lone atoms' binding, nearly all on metals, had a median error of 26% (0.53 eV; always guessing the measured median gives 15%), too strong in 21 of 26, with the right sign in 48 of 62 changes over 0.1 eV. Whether the flat cluster of six is the lower gave the observed wetting in 50 of 59 pairs, and wrongly said 'wets' in 9 and 'does not wet' in 0, while guessing that metals alone are wetted gets 50. No nitride, silica or passivated face was among these. The search can miss a form's lowest cluster, and the slab, its mesh or a sheet's cell can be too small. A search of twice the effort from another seed, on 25 random pairs whose surface mostly stays intact, ended over 0.1 eV lower for 8 of 129 structures and as much higher for 1 (by at most 1.2 eV, or 11% of that one's binding against free atoms). It found 6 forms that the first hadn't, and missed 3. With a denser mesh (and a metal one layer thicker) or a wider sheet, the binding per atom of 12 clusters of four against free atoms moved by at most 0.09 eV (2%). Heaped less flat moved by at most 0.11 eV (10% of its mean size), but for one case whose new search missed the lowest heap, by 2.0 eV."], "members": [{"member": "3 atoms", "r²SCAN+rVV10": 1.97, "RPBE": 1.52, "PBEsol": 1.92}, {"member": "4 atoms", "note": "Its own record lists doubts.", "r²SCAN+rVV10": 2.22, "RPBE": 1.62, "PBEsol": 2.08}, {"member": "5 atoms", "note": "Its own record lists doubts.", "r²SCAN+rVV10": 0.54, "RPBE": 0.3, "PBEsol": 0.56}, {"member": "6 atoms", "note": "Its own record lists doubts.", "r²SCAN+rVV10": 1.22, "RPBE": 0.98, "PBEsol": 1.34}], "agreement": {"margin": 0.05, "all methods": {"on_each_member's_sign": {"agree": 4, "disagree": 0}, "on_each_pair's_order": {"agree": 6, "disagree": 0}}, "RPBE against r²SCAN+rVV10": {"on_each_member's_sign": {"agree": 4, "disagree": 0}, "on_each_pair's_order": {"agree": 6, "disagree": 0}, "mean_difference": -0.383, "mean_absolute_difference_as_percent_of_the_mean_size": 25.7, "mean_absolute_difference_in_changes_between_members_as_percent_of_their_mean_size": 22.3}, "PBEsol against r²SCAN+rVV10": {"on_each_member's_sign": {"agree": 4, "disagree": 0}, "on_each_pair's_order": {"agree": 6, "disagree": 0}, "mean_difference": -0.0125, "mean_absolute_difference_as_percent_of_the_mean_size": 5.5, "mean_absolute_difference_in_changes_between_members_as_percent_of_their_mean_size": 14.7}}}]}